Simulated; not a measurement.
{"reaction": "GeCl4 + BH3 → GeHCl3 + BH2Cl", "what": "Exchange of ligands in the gas: Cl on Ge changes places with H on the B of BH3.", "about": "One reaction of two uncharged molecules in the gas. The first is a precursor for atomic layer or chemical vapour deposition, a fragment of one or the product of its earlier exchanges, and the other a co-reactant, etchant, by-product or radical that it may meet. Such reactions run where doses overlap, and are only analogues of those on a surface. The reaction was listed by rule, so the same pair may react faster in another way, and its molecules may never have been made. Each is taken as a monomer, though some, such as BH3 and many of Al's, dimerise. Formulas show which atoms are joined, and no multiple bonds.", "method": {"program": "PySCF 2.15.1, in Gaussian basis sets with density fitting. Elements beyond Kr have scalar-relativistic core potentials, and lighter ones no relativity.", "search": "The learned potential OrbMol-v2 searched each molecule's shapes, conformers and spins. It sought the path from random guesses with the bonds half made, and by drawing the free molecules together, and followed each saddle down on both sides. Isomers of one complex are taken to interconvert freely.", "structures": "The lowest few forms of each molecule and the lowest path's saddles were relaxed in ωB97X-D3(BJ), in def2-TZVP with def2-SVP on C and H. So were that path's intermediates, and the reactants' complex and the deepest one where the potential binds them by over 34 kJ/mol, in one whole spin. That functional also gave the harmonic vibrations (by finite differences), the dipoles, the Mayer bond orders and the Hirshfeld charges, whose free atoms are spherical, spin-restricted Hartree–Fock ones.", "energies": "Single points on those structures in def2-TZVPD, with no counterpoise correction. ωB97M-V is the main method, and each molecule has the spin that is lowest in it. Open shells are unrestricted, and so is a singlet saddle, pair's complex or molecule with a partly filled d shell, where ωB97X-D3(BJ) finds that lower. Those states were tested for stability only in that functional, from which the others start. The d⁰ molecules of Cr, Ru and Os were tested too, unless a doubt says otherwise, but are taken as open shells only where all four functionals prefer that by 8 kJ/mol or more, since exact exchange favours it. Other singlet molecules are restricted and untested. r²SCAN has no exact exchange, and usually puts barriers too low. Spin–orbit coupling is left out, but for the levels of free O, OH and halogen atoms, which are from separate first-order PBE0 runs in our DFT code.", "CCSD(T)": "On restricted Hartree–Fock orbitals with a frozen core, in def2-TZVPP, plus MP2's change on going to def2-QZVPP. It isn't extrapolated to a complete basis. Transition metals' outer s and p shells, and the d shells of Ga to Br and In to I, are correlated in these valence bases with no counterpoise correction, which overbinds their saddles and complexes (by up to 26 kJ/mol, or 39%, in a few tests in MP2).", "thermal_terms": "Ideal gases at 1 bar, of rigid rotors with unscaled harmonic vibrations, each in one conformer. The entropy of modes under about 100 cm⁻¹ is damped by Grimme's formula. All the methods share these terms.", "rates": "Transition-state theory from the free reactants over each saddle, with Eckart's tunnelling. That is in series with their meeting, as hard spheres 5 Å across, and with the products' parting, by detailed balance with such a meeting (or for a single product, with its falling apart at kT/h). They're forward rates, in the limit of high pressure, with any complex in a steady state. An error of 10 kJ/mol changes one eightfold at 300 °C. The shared entropies' error can be tenfold too, and isn't in the spread."}, "known_errors": ["Against measurements on small molecules, ωB97M-V missed three of our five marks. Its reaction enthalpies are off by 7 kJ/mol on average (8%) in 27 cases with no transition metal, which passed, and by 20 (24%) in 14 with one, which missed. Its 16 rates of abstraction are off threefold on average, which passed. Its 12 other rates are off twentyfold, and their changes between like cases by 106%, which missed. The worst are its only two of transition metals: Ti(NMe2)4 with NH3 is ten million times too slow, for no known reason, and Fe(CO)4 with H2, which changes spin, 20,000 times too fast. Its 20 activation energies are off by 7 kJ/mol (42%), which missed. In that order CCSD(T), which lacks that Ti case, is off by 6%, 16%, elevenfold, eightfold and 21%. Four more cases have no calculated rate. Nearly all the rates are of silanes and germanes, and none is of Mo, W, Ru, Rh or Ir, nor of an exchange between centres, a silylation, an addition to an oxo or a transfer of O.", "In 47 random cases with a rate, most of them small, a separate search from other random starts gave one over ten times higher in 1 (2%), by 300,000 times, and over ten times lower in 2.", "DFT refines only the potential's lowest saddle for a stage, unless that fails. "], "molecules": {"GeCl4": {"spin": "singlet", "reacting_bonds": ["Ge–Cl 2.11 Å, order 1.12"], "charges_e": ["Ge +0.42"], "dipole_D": 0.0, "symmetry_number": 12}, "BH3": {"spin": "singlet", "reacting_bonds": ["B–H 1.20 Å, order 0.98"], "charges_e": ["B +0.18"], "dipole_D": 0.0, "symmetry_number": 6}, "GeHCl3": {"spin": "singlet", "reacting_bonds": ["Ge–H 1.52 Å, order 0.91"], "charges_e": ["Ge +0.41"], "dipole_D": 1.5, "symmetry_number": 3}, "BH2Cl": {"spin": "singlet", "reacting_bonds": ["B–Cl 1.74 Å, order 1.32"], "charges_e": ["B +0.17"], "dipole_D": 0.64, "symmetry_number": 2}}, "reaction_enthalpy_at_298_K_kJ_mol": {"ωB97M-V": -39.9, "PW6B95-D3(BJ)": -42.9, "PBE0-D3(BJ)": -43.4, "r²SCAN-D4": -42.6, "CCSD(T)": -39.6, "range": "3.8 kJ/mol, 9% of their mean size", "signs": "agree"}, "of_which_zero_point_kJ_mol": 4.3, "reaction_entropy_at_298_K_J_mol_K": 27.6, "ωB97M-V_reaction_free_energy_at_1_bar_kJ_mol": {"100 °C": -50.3, "200 °C": -53.0, "300 °C": -55.7, "400 °C": -58.3}, "paths": [{"whole_spin": "singlet", "tries": 192, "path": "The lowest found. A lower one may exist.", "stages": [{"saddle_between": "the reactants' complex and the products' complex, by descents in DFT", "imaginary_mode_cm-1": "117i", "enthalpy_over_the_free_reactants_at_298_K_kJ_mol": {"ωB97M-V": 44.7, "PW6B95-D3(BJ)": 31.8, "PBE0-D3(BJ)": 24.3, "r²SCAN-D4": 27.1, "CCSD(T)": 51.2, "range": "26.9 kJ/mol, 75% of their mean size", "signs": "agree"}, "of_which_zero_point_kJ_mol": 13.2, "entropy_at_298_K_J_mol_K": -136.0, "parting": ["Ge–Cl 2.36 Å, order 0.55", "B–H 1.27 Å, order 0.59"], "forming": ["Ge–H 1.79 Å, order 0.35", "B–Cl 1.95 Å, order 0.78"], "other_bonds_between_the_two": ["Ge–B 2.42 Å, order 0.21"], "charge_on_the_first_reactants_atoms_e": 0.13, "structure_Å": "Cl 0.00 0.00 0.00; Ge -0.65 2.10 -0.86; Cl -0.95 3.17 0.93; Cl -1.74 2.98 -2.47; Cl 1.34 2.45 -1.56; B -1.79 -0.03 -0.79; H -2.54 -0.63 -0.08; H -2.16 1.18 -0.60; H -1.68 -0.28 -1.95"}]}], "rates": {"°C": [100, 200, 300, 400], "log10_rate_constant_cm3_per_molecule_and_s": {"ωB97M-V": [-19.8, -18.3, -17.3, -16.6], "PW6B95-D3(BJ)": [-18.0, -16.9, -16.1, -15.6], "PBE0-D3(BJ)": [-16.9, -16.0, -15.4, -15.0], "r²SCAN-D4": [-17.3, -16.4, -15.7, -15.2], "CCSD(T)": [-20.7, -19.0, -17.9, -17.1], "range": [3.8, 3.0, 2.5, 2.1]}, "ωB97M-V_log10_chance_per_collision": [-10.6, -9.1, -8.2, -7.5], "ωB97M-V_limited_at_300_°C_by": "a saddle", "ωB97M-V_tunnelling_factor_at_the_highest_saddle": [1.0, 1.0, 1.0, 1.0]}, "run_times": ["search over shapes, conformers and spins, with the learned potential OrbMol-v2, 4 runs (4 to 5 atoms): 12 to 14 s each on 4 vCPUs (AMD EPYC).", "ωB97X-D3(BJ) relaxations and vibrations, and single points in four functionals, in PySCF, 2 runs (5 atoms): 82 to 176 s each on 8 vCPUs (AMD EPYC).", "ωB97X-D3(BJ) relaxations and vibrations, and single points in four functionals, in PySCF, 2 runs (4 atoms): 14 to 18 s each on 4 vCPUs (AMD EPYC).", "search for a reaction's path, with the learned potential OrbMol-v2, 2 runs (9 atoms): 97 to 289 s each on 16 vCPUs (AMD EPYC, Intel Xeon).", "ωB97X-D3(BJ) saddle search and vibrations, and single points in four functionals, in PySCF (9 atoms): 1,293 s on 8 vCPUs (Intel Xeon).", "CCSD(T) in a triple-zeta basis, and MP2 in that and a quadruple-zeta one, in PySCF (9 atoms): 746 s on 16 vCPUs (Intel Xeon).", "CCSD(T) in a triple-zeta basis, and MP2 in that and a quadruple-zeta one, in PySCF, 2 runs (5 atoms): 159 to 247 s each on 8 vCPUs (AMD EPYC).", "CCSD(T) in a triple-zeta basis, and MP2 in that and a quadruple-zeta one, in PySCF, 2 runs (4 atoms): 5 to 42 s each on 4 vCPUs (AMD EPYC)."]}